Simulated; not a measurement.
{"material": "P6₃/mmc MoS₂(0001) on P-4m2 AlInAs₂(112) [zincblende (110)]", "family": "junctions of semiconductors and insulators", "design": {"substrate": "AlInAs2", "film": "MoS2", "fit": 1}, "method": "One abrupt interface between two stoichiometric slabs in vacuum, at 0 K, with the film strained to the substrate. Indices are on the axes of each space group's standard setting. Each crystal was relaxed beforehand in r²SCAN+rVV10 in VASP. The learned potential PET-MAD ranked its faces and endings, and with D3 chose the arrangement, and but for magnetic metals and some other magnets set the film's thinning and inner displacements and each slab's far face, which DFT holds as they are. r²SCAN+rVV10 in our DFT code (PAW, 480 eV, dipole correction) relaxed up to 6 Å on each side of the interface, and the same atoms of each slab alone, for up to three pairs of endings. The values are those of the pair with the highest work of separation less the cost of its two cuts, which is the potential's less what the bare slabs gain in DFT. Band edges are those of the unstrained bulk crystals in HSE06, plus any spin–orbit shift from r²SCAN in VASP, lined up by the atoms' potentials in each slab's middle, and followed to the interface along any field there.", "check_against_measurements": {"summary": "The valence offsets were compared with published measurements on 103 pairs, whatever face was measured, and the conduction offsets on 40, many of them derived from measured gaps. They were 0.91 and 0.93 eV off (root mean square). Half of the valence offsets were within 0.38 eV, but 19 missed by over 1 eV, and the worst by 3.9 eV. Sorted afterwards, those with a face that is said to be made neutral by a partly filled plane, or with a warning of a field, did no better than predicting no change, and those with a gap of over 6 eV were about 1.2 eV off. The work and the dipole are unchecked. About a fifth of the library was added after this comparison: most of its magnets, ordered alloys and semimetals, every crystal of over 24 atoms, and those with Pr, Nd or a noble gas.", "properties": {"valence offset": {"bar": "missed, with a mean error in a change of 0.92 eV, against a bar of 0.35 and 1.76 for predicting no change", "least_change_taken_as_resolved": "0.95 eV"}, "conduction offset": {"bar": "missed, with a mean error in a change of 0.70 eV, against a bar of 0.35 and 1.42 for predicting no change", "least_change_taken_as_resolved": "0.95 eV"}}}, "warnings": ["AlInAs₂ is a small ordered cell, which stands for a crystal whose mixed atoms are usually disordered. Its gap and band edges may differ from a random one's by a few tenths of an eV.", "Nothing tests how far the two crystals would react in time, or whether this interface could be grown. Other faces, endings or oxygen contents can give very different values."], "substrate": {"formula": "AlInAs2", "space_group": "P-4m2", "lattice_lengths_A": [4.14, 4.14, 5.898], "face": "(112)", "cells_in_the_ending": 1, "outer_planes_before_relaxing": "AlInAs₂, AlInAs₂ at 2.2 Å", "on_the_relaxed_bare_face": "each element's outermost atom lies at a depth of 0.0 Å for As, 0.7 Å for In and 0.8 Å for Al", "hse06_gap_eV": 1.4, "r2scan_rvv10_gap_without_spin_orbit_coupling_eV": 1.22, "spin_orbit_coupling_included": true, "bare_ionisation_energy_eV": 5.35, "bare_electron_affinity_eV": 3.95}, "film": {"formula": "MoS2", "space_group": "P6_3/mmc", "lattice_lengths_A": [3.175, 3.175, 12.402], "face": "(0001)", "cells_in_the_ending": 1, "outer_planes_before_relaxing": "S, Mo at 1.6 Å", "on_the_relaxed_bare_face": "each element's outermost atom lies at a depth of 0.0 Å for S and 1.6 Å for Mo", "note": "The lattice lengths are the unstrained crystal's, and the bare levels the strained film's.", "hse06_gap_eV": 1.45, "r2scan_rvv10_gap_without_spin_orbit_coupling_eV": 1.01, "spin_orbit_coupling_included": true, "bare_ionisation_energy_eV": 5.76, "bare_electron_affinity_eV": 4.31}, "fit": "11 cells of MoS₂(0001) on 2 of AlInAs₂(112), with [5-4-10] along [11-1], in 97.3 Å² and 220 atoms; the film is strained by +3.9% and −2.4% in the plane and +0.2% along its normal", "values": {"valence_offset_eV": -0.29, "conduction_offset_eV": -0.24, "work_of_separation_J_per_m2": 0.25, "shortest_distance_across_A": 3.18, "interface_dipole_eV": 0.12, "alignment": "staggered (type II), with the lower conduction edge in MoS₂ and the higher valence edge in AlInAs₂"}, "standard_errors": {}, "definitions": {"valence_offset_eV": "The film's valence edge less the substrate's.", "conduction_offset_eV": "The film's conduction edge less the substrate's.", "work_of_separation_J_per_m2": "The energy to part the interface into two relaxed slabs, with the film still strained.", "shortest_distance_across_A": "The shortest distance between an atom of the substrate and one of the film.", "interface_dipole_eV": "How far joining raises the film's levels against the substrate's, from where a common vacuum level puts them."}, "search": ["the learned potential PET-MAD, with D3's dispersion, relaxed 32 placings, and has a work of separation of 0.25 J/m² for this one", "AlInAs₂ ends, before relaxing and in one cell of its face, in AlInAs₂, AlInAs₂ at 2.2 Å", "MoS₂ ends, before relaxing and in one cell of its face, in S, Mo at 1.6 Å", "AlInAs₂'s indices are on its ordered cell's axes, and its (112) is the (110) face of its parent zincblende"], "other_endings": [], "bonding": "shortest distance across 3.18 Å (S–As, the film's atom first); contacts within 1.17 times their covalent radii and 0.7 Å of both atoms' shortest: none", "structure": {"cell_A": [[0.0, 8.311, 0.0], [-11.709, 0.0, 0.0], [0.0, 0.0, 60.48]], "symbols": "As In Al As As In Al As As In Al As As In Al As As In Al As As In Al As As In Al As As In Al As As In Al As As In Al As As In Al As As In Al As As In Al As As In Al As As In Al As As In Al As As In Al As As In Al As As In Al As As In Al As As In Al As As In Al As S Mo S S Mo S S Mo S S Mo S S Mo S S Mo S S Mo S S Mo S S Mo S S Mo S S Mo S S Mo S S Mo S S Mo S S Mo S S Mo S S Mo S S Mo S S Mo S S Mo S S Mo S S Mo S S Mo S S Mo S S Mo S S Mo S S Mo S S Mo S S Mo S S Mo S S Mo S S Mo S S Mo S S Mo S S Mo S S Mo S S Mo S S Mo S S Mo S S Mo S S Mo S S Mo S S Mo S S Mo S", "substrate_atoms": 88, "positions_from_the_learned_potential_A": [[-1.55, 1.82, 7.21], [-6.28, 4.05, 7.97], [-0.43, 8.14, 8.02], [-1.75, 6.2, 7.39], [-4.4, 8.08, 9.54], [-2.91, 1.93, 9.49], [-2.93, 6.1, 9.54], [-4.37, 4.1, 9.73], [-1.48, 6.02, 11.58], [-5.88, 8.2, 11.71], [-5.87, 4.03, 11.71], [-1.5, 2.05, 11.75], [-4.39, 3.96, 13.67], [-2.93, 6.12, 13.76], [-2.93, 1.97, 13.76], [-4.39, 8.29, 13.85], [-1.46, 1.9, 15.75], [-0.0, 4.06, 15.84], [-5.85, 8.22, 15.84], [-1.46, 6.23, 15.93], [-4.39, 8.14, 17.83], [-2.93, 2.0, 17.92], [-2.93, 6.16, 17.92], [-4.39, 4.17, 18.01], [-1.46, 6.08, 19.9], [-5.85, 8.25, 19.99], [-0.0, 4.09, 19.99], [-1.46, 2.11, 20.08], [-4.39, 4.02, 21.98], [-2.93, 6.19, 22.07], [-2.93, 2.03, 22.07], [-4.39, 0.04, 22.16], [-1.51, 1.95, 24.08], [-5.86, 4.12, 24.14], [-5.85, 8.29, 24.14], [-1.49, 6.3, 24.26], [-4.39, 8.21, 26.16], [-2.9, 2.06, 26.34], [-2.92, 6.22, 26.31], [-4.38, 4.23, 26.32], [-1.7, 6.13, 28.44], [-6.28, 8.27, 27.96], [-6.27, 4.17, 27.84], [-1.52, 2.21, 28.6], [-7.4, 1.82, 7.21], [-0.42, 4.05, 7.97], [-6.29, 8.14, 8.02], [-7.6, 6.2, 7.39], [-10.25, 8.08, 9.54], [-8.76, 1.93, 9.49], [-8.78, 6.1, 9.54], [-10.23, 4.1, 9.73], [-7.33, 6.02, 11.58], [-0.02, 8.2, 11.71], [-0.01, 4.03, 11.71], [-7.36, 2.05, 11.75], [-10.25, 3.96, 13.67], [-8.78, 6.12, 13.76], [-8.78, 1.97, 13.76], [-10.25, 8.29, 13.85], [-7.32, 1.9, 15.75], [-5.85, 4.06, 15.84], [0.0, 8.22, 15.84], [-7.32, 6.23, 15.93], [-10.25, 8.14, 17.83], [-8.78, 2.0, 17.92], [-8.78, 6.16, 17.92], [-10.25, 4.17, 18.01], [-7.32, 6.08, 19.9], [0.0, 8.25, 19.99], [-5.85, 4.09, 19.99], [-7.32, 2.11, 20.08], [-10.25, 4.02, 21.98], [-8.78, 6.19, 22.07], [-8.78, 2.03, 22.07], [-10.25, 0.04, 22.16], [-7.33, 1.96, 24.06], [-0.03, 4.12, 24.12], [-0.02, 8.28, 24.13], [-7.32, 6.3, 24.25], [-10.22, 8.21, 26.1], [-8.75, 2.07, 26.28], [-8.77, 6.22, 26.27], [-10.22, 4.23, 26.27], [-7.62, 6.09, 28.44], [-0.37, 8.3, 27.91], [-0.38, 4.2, 27.82], [-7.46, 2.19, 28.58], [-9.52, 6.11, 53.27], [-8.11, 7.35, 51.72], [-9.52, 6.11, 50.17], [-8.11, 7.34, 47.12], [-9.52, 6.1, 45.57], [-8.11, 7.34, 44.02], [-9.52, 6.09, 40.9], [-8.1, 7.34, 39.35], [-9.52, 6.09, 37.8], [-8.11, 7.31, 34.76], [-9.52, 6.07, 33.2], [-8.11, 7.33, 31.66], [-11.65, 0.06, 53.27], [-10.24, 1.31, 51.72], [-11.65, 0.07, 50.17], [-10.24, 1.3, 47.12], [-11.65, 0.05, 45.57], [-10.24, 1.3, 44.02], [-11.65, 0.05, 40.9], [-10.23, 1.29, 39.35], [-11.65, 0.05, 37.8], [-10.24, 1.28, 34.76], [-11.65, 0.03, 33.2], [-10.23, 1.27, 31.64], [-10.59, 3.09, 53.27], [-9.17, 4.33, 51.72], [-10.59, 3.09, 50.17], [-9.17, 4.32, 47.12], [-10.59, 3.08, 45.57], [-9.17, 4.32, 44.02], [-10.58, 3.07, 40.9], [-9.17, 4.31, 39.35], [-10.58, 3.07, 37.8], [-9.18, 4.3, 34.76], [-10.58, 3.05, 33.2], [-9.16, 4.29, 31.65], [-3.13, 7.62, 53.27], [-1.72, 0.55, 51.72], [-3.14, 7.62, 50.17], [-1.72, 0.54, 47.12], [-3.14, 7.61, 45.57], [-1.72, 0.54, 44.02], [-3.13, 7.6, 40.9], [-1.72, 0.54, 39.35], [-3.13, 7.6, 37.8], [-1.71, 0.52, 34.75], [-3.14, 7.58, 33.21], [-1.72, 0.5, 31.66], [-2.07, 2.33, 53.27], [-0.66, 3.57, 51.72], [-2.07, 2.33, 50.17], [-0.66, 3.56, 47.12], [-2.07, 2.32, 45.57], [-0.66, 3.56, 44.02], [-2.07, 2.32, 40.9], [-0.65, 3.56, 39.35], [-2.07, 2.32, 37.8], [-0.65, 3.54, 34.75], [-2.07, 2.29, 33.2], [-0.65, 3.55, 31.66], [-1.01, 5.35, 53.27], [-11.3, 6.6, 51.72], [-1.01, 5.36, 50.17], [-11.3, 6.58, 47.12], [-1.01, 5.34, 45.57], [-11.3, 6.59, 44.02], [-1.0, 5.34, 40.9], [-11.3, 6.58, 39.35], [-1.0, 5.34, 37.8], [-11.3, 6.57, 34.75], [-1.01, 5.32, 33.2], [-11.29, 6.56, 31.65], [-6.33, 6.86, 53.27], [-4.91, 8.11, 51.72], [-6.33, 6.87, 50.17], [-4.92, 8.1, 47.12], [-6.33, 6.85, 45.57], [-4.92, 8.1, 44.02], [-6.32, 6.85, 40.9], [-4.91, 8.09, 39.35], [-6.32, 6.85, 37.8], [-4.91, 8.06, 34.76], [-6.33, 6.83, 33.2], [-4.91, 8.07, 31.65], [-5.26, 1.58, 53.27], [-3.85, 2.82, 51.72], [-5.26, 1.58, 50.17], [-3.85, 2.81, 47.12], [-5.27, 1.57, 45.57], [-3.85, 2.81, 44.02], [-5.26, 1.56, 40.9], [-3.85, 2.8, 39.35], [-5.26, 1.56, 37.8], [-3.84, 2.78, 34.77], [-5.25, 1.54, 33.22], [-3.85, 2.78, 31.66], [-4.2, 4.6, 53.27], [-2.78, 5.84, 51.72], [-4.2, 4.6, 50.17], [-2.79, 5.83, 47.12], [-4.2, 4.59, 45.57], [-2.79, 5.83, 44.02], [-4.2, 4.58, 40.9], [-2.78, 5.83, 39.35], [-4.2, 4.58, 37.8], [-2.78, 5.8, 34.76], [-4.2, 4.56, 33.22], [-2.8, 5.79, 31.67], [-8.46, 0.82, 53.27], [-7.04, 2.06, 51.72], [-8.46, 0.82, 50.17], [-7.04, 2.05, 47.12], [-8.46, 0.81, 45.57], [-7.04, 2.05, 44.02], [-8.45, 0.8, 40.9], [-7.04, 2.05, 39.35], [-8.45, 0.8, 37.8], [-7.04, 2.03, 34.77], [-8.46, 0.79, 33.22], [-7.03, 2.02, 31.7], [-7.39, 3.84, 53.27], [-5.98, 5.09, 51.72], [-7.39, 3.84, 50.17], [-5.98, 5.07, 47.12], [-7.39, 3.83, 45.57], [-5.98, 5.07, 44.02], [-7.39, 3.83, 40.9], [-5.97, 5.07, 39.35], [-7.39, 3.83, 37.8], [-5.98, 5.05, 34.76], [-7.39, 3.81, 33.22], [-5.97, 5.04, 31.66]], "relaxed_positions_A": [[-1.55, 1.82, 7.21], [-6.28, 4.05, 7.97], [-0.43, 8.14, 8.02], [-1.75, 6.2, 7.39], [-4.4, 8.08, 9.54], [-2.91, 1.93, 9.49], [-2.93, 6.1, 9.54], [-4.37, 4.1, 9.73], [-1.48, 6.02, 11.58], [-5.88, 8.2, 11.71], [-5.87, 4.03, 11.71], [-1.5, 2.05, 11.75], [-4.39, 3.96, 13.67], [-2.93, 6.12, 13.76], [-2.93, 1.97, 13.76], [-4.39, 8.29, 13.85], [-1.46, 1.9, 15.75], [0.0, 4.06, 15.84], [-5.85, 8.22, 15.84], [-1.46, 6.23, 15.93], [-4.39, 8.14, 17.83], [-2.93, 2.0, 17.92], [-2.93, 6.16, 17.92], [-4.39, 4.17, 18.01], [-1.46, 6.08, 19.9], [-5.85, 8.25, 19.99], [0.0, 4.09, 19.99], [-1.46, 2.11, 20.08], [-4.39, 4.02, 21.98], [-2.93, 6.19, 22.07], [-2.93, 2.03, 22.07], [-4.39, 0.04, 22.16], [-1.51, 1.95, 24.09], [-5.86, 4.11, 24.13], [-5.85, 8.28, 24.14], [-1.48, 6.3, 24.25], [-4.4, 8.2, 26.16], [-2.91, 2.05, 26.34], [-2.91, 6.22, 26.29], [-4.37, 4.23, 26.31], [-1.71, 6.12, 28.44], [-6.28, 8.26, 27.96], [-6.28, 4.17, 27.8], [-1.53, 2.21, 28.6], [-7.4, 1.82, 7.21], [-0.42, 4.05, 7.97], [-6.29, 8.14, 8.02], [-7.6, 6.2, 7.39], [-10.25, 8.08, 9.54], [-8.76, 1.93, 9.49], [-8.78, 6.1, 9.54], [-10.23, 4.1, 9.73], [-7.33, 6.02, 11.58], [-0.02, 8.2, 11.71], [-0.01, 4.03, 11.71], [-7.36, 2.05, 11.75], [-10.25, 3.96, 13.67], [-8.78, 6.12, 13.76], [-8.78, 1.97, 13.76], [-10.25, 8.29, 13.85], [-7.32, 1.9, 15.75], [-5.85, 4.06, 15.84], [0.0, 8.22, 15.84], [-7.32, 6.23, 15.93], [-10.25, 8.14, 17.83], [-8.78, 2.0, 17.92], [-8.78, 6.16, 17.92], [-10.25, 4.17, 18.01], [-7.32, 6.08, 19.9], [0.0, 8.25, 19.99], [-5.85, 4.09, 19.99], [-7.32, 2.11, 20.08], [-10.25, 4.02, 21.98], [-8.78, 6.19, 22.07], [-8.78, 2.03, 22.07], [-10.25, 0.04, 22.16], [-7.34, 1.95, 24.07], [-0.03, 4.11, 24.12], [-0.01, 8.28, 24.13], [-7.32, 6.3, 24.24], [-10.23, 8.2, 26.11], [-8.76, 2.06, 26.28], [-8.76, 6.22, 26.27], [-10.22, 4.23, 26.27], [-7.62, 6.08, 28.45], [-0.38, 8.29, 27.92], [-0.4, 4.19, 27.79], [-7.45, 2.19, 28.57], [-9.49, 6.13, 53.35], [-8.08, 7.37, 51.8], [-9.49, 6.13, 50.25], [-8.08, 7.36, 47.19], [-9.49, 6.12, 45.64], [-8.08, 7.36, 44.09], [-9.49, 6.11, 40.98], [-8.07, 7.36, 39.43], [-9.49, 6.11, 37.88], [-8.11, 7.31, 34.77], [-9.52, 6.07, 33.21], [-8.11, 7.33, 31.68], [-11.62, 0.08, 53.35], [-10.21, 1.33, 51.8], [-11.62, 0.09, 50.25], [-10.21, 1.32, 47.19], [-11.62, 0.07, 45.64], [-10.21, 1.32, 44.09], [-11.62, 0.07, 40.98], [-10.2, 1.31, 39.43], [-11.62, 0.07, 37.88], [-10.24, 1.27, 34.76], [-11.65, 0.03, 33.21], [-10.23, 1.27, 31.66], [-10.56, 3.11, 53.35], [-9.14, 4.35, 51.8], [-10.56, 3.11, 50.25], [-9.14, 4.34, 47.19], [-10.56, 3.1, 45.64], [-9.14, 4.34, 44.09], [-10.55, 3.09, 40.98], [-9.14, 4.33, 39.43], [-10.55, 3.09, 37.88], [-9.18, 4.3, 34.76], [-10.58, 3.05, 33.21], [-9.16, 4.29, 31.66], [-3.11, 7.64, 53.35], [-1.69, 0.57, 51.8], [-3.11, 7.64, 50.25], [-1.69, 0.56, 47.19], [-3.11, 7.63, 45.64], [-1.69, 0.56, 44.09], [-3.1, 7.62, 40.98], [-1.69, 0.56, 39.43], [-3.1, 7.62, 37.88], [-1.72, 0.51, 34.76], [-3.14, 7.58, 33.22], [-1.72, 0.51, 31.67], [-2.04, 2.35, 53.35], [-0.63, 3.59, 51.8], [-2.04, 2.35, 50.25], [-0.63, 3.58, 47.19], [-2.04, 2.34, 45.64], [-0.63, 3.58, 44.09], [-2.04, 2.34, 40.98], [-0.62, 3.58, 39.43], [-2.04, 2.34, 37.88], [-0.65, 3.54, 34.76], [-2.07, 2.3, 33.21], [-0.65, 3.55, 31.67], [-0.98, 5.37, 53.35], [-11.27, 6.62, 51.8], [-0.98, 5.38, 50.25], [-11.27, 6.6, 47.19], [-0.98, 5.36, 45.64], [-11.27, 6.61, 44.09], [-0.97, 5.36, 40.98], [-11.27, 6.6, 39.43], [-0.97, 5.36, 37.88], [-11.3, 6.56, 34.76], [-1.01, 5.32, 33.21], [-11.3, 6.56, 31.66], [-6.3, 6.88, 53.35], [-4.88, 8.13, 51.8], [-6.3, 6.89, 50.25], [-4.89, 8.12, 47.19], [-6.3, 6.87, 45.64], [-4.89, 8.12, 44.09], [-6.3, 6.87, 40.98], [-4.88, 8.11, 39.43], [-6.3, 6.87, 37.88], [-4.91, 8.06, 34.77], [-6.33, 6.83, 33.21], [-4.92, 8.07, 31.66], [-5.23, 1.6, 53.35], [-3.82, 2.84, 51.8], [-5.23, 1.6, 50.25], [-3.82, 2.83, 47.19], [-5.24, 1.59, 45.64], [-3.82, 2.83, 44.09], [-5.23, 1.58, 40.98], [-3.82, 2.82, 39.43], [-5.23, 1.58, 37.88], [-3.84, 2.78, 34.77], [-5.26, 1.54, 33.24], [-3.85, 2.78, 31.67], [-4.17, 4.62, 53.35], [-2.76, 5.86, 51.8], [-4.17, 4.62, 50.25], [-2.76, 5.85, 47.19], [-4.17, 4.61, 45.64], [-2.76, 5.85, 44.09], [-4.17, 4.6, 40.98], [-2.75, 5.85, 39.43], [-4.17, 4.6, 37.88], [-2.78, 5.8, 34.77], [-4.2, 4.56, 33.23], [-2.8, 5.8, 31.68], [-8.43, 0.84, 53.35], [-7.01, 2.08, 51.8], [-8.43, 0.84, 50.25], [-7.01, 2.07, 47.19], [-8.43, 0.83, 45.64], [-7.02, 2.07, 44.09], [-8.42, 0.82, 40.98], [-7.01, 2.07, 39.43], [-8.42, 0.82, 37.88], [-7.04, 2.03, 34.78], [-8.45, 0.79, 33.23], [-7.03, 2.02, 31.71], [-7.36, 3.86, 53.35], [-5.95, 5.1, 51.8], [-7.36, 3.86, 50.25], [-5.95, 5.09, 47.19], [-7.37, 3.85, 45.64], [-5.95, 5.09, 44.09], [-7.36, 3.85, 40.98], [-5.94, 5.09, 39.43], [-7.36, 3.85, 37.88], [-5.98, 5.05, 34.77], [-7.39, 3.81, 33.23], [-5.97, 5.04, 31.67]], "largest_force_eV_per_A": 0.033}, "run_times": ["structure search with the learned potential PET-MAD and D3 (220 atoms): 261 s on 16 vCPUs (AMD EPYC).", "r²SCAN+rVV10 potentials and edges of a bulk crystal in our DFT code, 2 runs (4 to 6 atoms): 4 to 5 s each on 16 vCPUs (AMD EPYC, Intel Xeon).", "HSE06 band edges of a bulk crystal in our DFT code, 2 runs (4 to 6 atoms): 6 to 7 s each on 16 vCPUs (AMD EPYC).", "r²SCAN+rVV10 relaxation of a slab in our DFT code, 3 runs (88 to 220 atoms): 48 to 323 s each on 16 vCPUs (AMD EPYC).", "r²SCAN+rVV10 single point of a slab in our DFT code, 3 runs (88 to 220 atoms): 62 to 396 s each on 16 vCPUs (AMD EPYC)."]}